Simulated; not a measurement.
{"formula": "RbOH·3H2O", "space_group": "P2_1/c", "property": "orbital make-up of the electronic states", "method": {"name": "r²SCAN+rVV10, with Löwdin's projections of the states", "program": "our DFT code", "known_error": "In our tests on 61 crystals, our DFT code and VASP agreed within 0.05 eV on a centre and 1 point on a share nine times in ten, but another choice of orbitals often changes a share by 10 to 60% of itself, and typically moves a centre by 0.1 eV, or by 0.3 for an early metal's d and 0.7 for a metal's p."}, "notes": ["Our DFT code projects the states on free atoms' orbitals, made orthogonal by Löwdin's method, and our own script averages over energy, so counts and shares are approximate.", "A shell's centre is the mean energy of the middle 80% of its filled states, over all its element's atoms, and its marks are the means around their 10% and 90% points. Its count includes its share of the bonds, so a formally empty shell has one too.", "What a shell has below the lowest energy that is counted, as in the 2s bands of N, O and F, is left out, so its count can be short.", "Energies are from the valence-band top, and states are counted down to −12 eV, or −17 for Rb 4p. A shell may have gaps between its marks, so its centre is a mean and needn't be a level. Weight in a distant band can pull a mark far out, and the centre too.", "The shares of the highest filled and the lowest empty state are means over any states that are degenerate with them. Those within 0.3 eV can differ, since a flatter band nearby can outweigh that state.", "These states are calculated without spin–orbit coupling, which would split Rb 4p.", "The remaining notes are on the crystal's structure and ground state.", "The gap in r²SCAN+rVV10 is typically 20 to 30% too narrow, by our tests."], "caution": "Some of these results are doubtful; see the notes after them.", "values": {"filled_shells": {"Rb 4p": {"electrons_per_atom": 6.0, "centre_eV": -8.61, "lower_mark_eV": -8.7, "upper_mark_eV": -8.3}, "O 2p": {"electrons_per_atom": 5.1, "centre_eV": -2.56, "lower_mark_eV": -6.6, "upper_mark_eV": -0.2}, "H 1s": {"electrons_per_atom": 0.4, "centre_eV": -5.87, "lower_mark_eV": -7.0, "upper_mark_eV": -3.2}}, "shares_within_0.3_eV_of_the_valence_band_top_percent": {"O 2p": 98, "H 1s": 1, "the rest": 1}, "shares_within_0.3_eV_of_the_conduction_band_bottom_percent": {"H 1s": 16, "O 2p": 2, "the rest": 82}, "shares_of_the_highest_filled_state_percent": {"O 2p": 98, "the rest": 1}, "shares_of_the_lowest_empty_state_percent": {"H 1s": 15, "O 2p": 1, "the rest": 84}}, "structure": {"cell": {"a": 7.993, "b": 5.637, "c": 12.22, "beta": 123.58}, "sites": [["Rb", "4e", 0.1702, 0.1535, 0.2429], ["O", "4e", 0.0335, 0.7044, 0.1158], ["O", "4e", 0.2643, 0.6894, 0.4235], ["O", "4e", 0.309, 0.4488, 0.1015], ["O", "4e", 0.4894, 0.0524, 0.1516], ["H", "4e", 0.0929, 0.1611, 0.4677], ["H", "4e", 0.1383, 0.6211, 0.1111], ["H", "4e", 0.3249, 0.5546, 0.0453], ["H", "4e", 0.3316, 0.6058, 0.5083], ["H", "4e", 0.3447, 0.6429, 0.3882], ["H", "4e", 0.421, 0.286, 0.6311], ["H", "4e", 0.4405, 0.5237, 0.2511]], "relaxed_in": "r²SCAN+rVV10", "starting_structure": "a guess, made by putting other elements into another crystal's structure, and relaxing or resizing it with learned potentials"}, "ground_state": {"method": "r²SCAN+rVV10", "program": "our DFT code", "energy_above_hull_meV_per_atom": 5, "magnetic_order": "none"}, "notes_on_the_results": {"notes": ["The highest energy at which Rb 4p holds most of the states is −8.47 eV, and the next band begins 1.30 eV above that.", "The rest of the states lies in shells that aren't named, such as most elements' outer s, or in no orbital, as between the atoms. At the conduction-band bottom it is so large that the named shells are a poor description. Most metals' empty p shells aren't projected on, so their neighbours' counts and shares take in part of that weight.", "The remaining notes are on the crystal's structure and ground state.", "The crystal's relaxation moved far from the starting structure."]}, "run_times": {"this_property": ["Our DFT code, r²SCAN+rVV10 single point with density of states (48 atoms, 60 k-points, 420-point k-mesh for the density of states): 68 s on 16 vCPUs (Intel Xeon)."]}}